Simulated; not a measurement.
{"material": "Cmc2₁ Si₂N₂O(110) on F-43m SiC(110)", "family": "junctions of semiconductors and insulators", "design": {"substrate": "SiC", "film": "Si2N2O", "fit": 1}, "method": "One abrupt interface between two stoichiometric slabs in vacuum, at 0 K, with the film strained to the substrate. Indices are on the axes of each space group's standard setting. Each crystal was relaxed beforehand in r²SCAN+rVV10 in VASP. The learned potential PET-MAD ranked its faces and endings, and with D3 chose the arrangement, and but for magnetic metals and some other magnets set the film's thinning and inner displacements and each slab's far face, which DFT holds as they are. r²SCAN+rVV10 in our DFT code (PAW, 480 eV, dipole correction) relaxed up to 6 Å on each side of the interface, and the same atoms of each slab alone, for up to three pairs of endings. The values are those of the pair with the highest work of separation less the cost of its two cuts, which is the potential's less what the bare slabs gain in DFT. Band edges are those of the unstrained bulk crystals in HSE06, plus any spin–orbit shift from r²SCAN in VASP, lined up by the atoms' potentials in each slab's middle, and followed to the interface along any field there.", "check_against_measurements": {"summary": "The valence offsets were compared with published measurements on 103 pairs, whatever face was measured, and the conduction offsets on 40, many of them derived from measured gaps. They were 0.91 and 0.93 eV off (root mean square). Half of the valence offsets were within 0.38 eV, but 19 missed by over 1 eV, and the worst by 3.9 eV. Sorted afterwards, those with a face that is said to be made neutral by a partly filled plane, or with a warning of a field, did no better than predicting no change, and those with a gap of over 6 eV were about 1.2 eV off. The work and the dipole are unchecked. About a fifth of the library was added after this comparison: most of its magnets, ordered alloys and semimetals, every crystal of over 24 atoms, and those with Pr, Nd or a noble gas.", "properties": {"valence offset": {"bar": "missed, with a mean error in a change of 0.92 eV, against a bar of 0.35 and 1.76 for predicting no change", "least_change_taken_as_resolved": "0.95 eV"}, "conduction offset": {"bar": "missed, with a mean error in a change of 0.70 eV, against a bar of 0.35 and 1.42 for predicting no change", "least_change_taken_as_resolved": "0.95 eV"}}}, "known_limit": "Our DFT code often warns that a k-mesh, which is shifted off Γ, lacks the crystal's symmetry. For 107 bulk crystals with that warning, the HSE06 gaps were within 0.1 eV of VASP's. Its effect on the slabs is untested.", "warnings": ["Nothing tests how far the two crystals would react in time, or whether this interface could be grown. Other faces, endings or oxygen contents can give very different values."], "caution": "Some of these results are doubtful; see the notes after them.", "substrate": {"formula": "SiC", "space_group": "F-43m", "lattice_lengths_A": [4.35, 4.35, 4.35], "face": "(110)", "cells_in_the_ending": 1, "outer_planes_before_relaxing": "SiC, SiC at 1.5 Å", "on_the_relaxed_bare_face": "each element's outermost atom lies at a depth of 0.0 Å for C and 0.2 Å for Si", "hse06_gap_eV": 2.22, "r2scan_rvv10_gap_without_spin_orbit_coupling_eV": 1.68, "spin_orbit_coupling_included": false, "bare_ionisation_energy_eV": 6.72, "bare_electron_affinity_eV": 4.49}, "film": {"formula": "Si2N2O", "space_group": "Cmc2_1", "lattice_lengths_A": [8.874, 5.489, 4.849], "face": "(110)", "cells_in_the_ending": 1, "outer_planes_before_relaxing": "SiN, O at 0.6 Å, N at 1.2 Å, Si₂ at 1.6 Å", "on_the_relaxed_bare_face": "each element's outermost atom lies at a depth of 0.0 Å for N, 0.4 Å for Si and 0.5 Å for O", "note": "The lattice lengths are the unstrained crystal's, and the bare levels the strained film's.", "hse06_gap_eV": 6.65, "r2scan_rvv10_gap_without_spin_orbit_coupling_eV": 5.54, "spin_orbit_coupling_included": false, "bare_ionisation_energy_eV": 7.96, "bare_electron_affinity_eV": 1.31}, "fit": "3 cells of Si₂N₂O(110) on 6 of SiC(110), with [1-10] along [1-1-2], in 80.3 Å² and 264 atoms; the film is strained by +3.6% and +2.1% in the plane and −1.6% along its normal", "values": {"valence_offset_eV": -1.24, "conduction_offset_eV": 3.19, "work_of_separation_J_per_m2": 2.14, "shortest_distance_across_A": 1.5, "interface_dipole_eV": 0.0, "alignment": "straddling (type I), with the lower conduction edge in SiC and the higher valence edge in SiC"}, "standard_errors": {}, "definitions": {"valence_offset_eV": "The film's valence edge less the substrate's.", "conduction_offset_eV": "The film's conduction edge less the substrate's.", "work_of_separation_J_per_m2": "The energy to part the interface into two relaxed slabs, with the film still strained.", "shortest_distance_across_A": "The shortest distance between an atom of the substrate and one of the film.", "interface_dipole_eV": "How far joining raises the film's levels against the substrate's, from where a common vacuum level puts them."}, "search": ["the learned potential PET-MAD, with D3's dispersion, relaxed 32 placings, and has a work of separation of 2.11 J/m² for this one", "SiC ends, before relaxing and in one cell of its face, in SiC, SiC at 1.5 Å", "Si₂N₂O ends, before relaxing and in one cell of its face, in SiN, O at 0.6 Å, N at 1.2 Å, Si₂ at 1.6 Å"], "other_endings": [], "bonding": "shortest distance across 1.50 Å (N–C, the film's atom first); contacts within 1.17 times their covalent radii and 0.7 Å of both atoms' shortest: N–C 1.2 per nm² at 1.50 Å, N–Si 2.5 per nm² at 1.76–1.79 Å, Si–C 2.5 per nm² at 1.89–1.90 Å, Si–Si 2.5 per nm² at 2.23–2.56 Å", "structure": {"cell_A": [[3.076, 4.35, 0.0], [-12.305, 8.701, 0.0], [0.0, 0.0, 50.4]], "symbols": "Si C Si C Si C Si C Si C Si C Si C Si C Si C Si C Si C Si C Si C Si C Si C Si C Si C Si C Si C Si C Si C Si C Si C Si C Si C Si C Si C Si C Si C Si C Si C Si C Si C Si C Si C Si C Si C Si C Si C Si C Si C Si C Si C Si C Si C Si C Si C Si C Si C Si C Si C Si C Si C Si C Si C Si C Si C Si C Si C Si C Si C Si C Si C Si C Si C Si C Si C Si C Si C Si C Si C Si C N Si O N Si Si N O Si N N Si O N Si Si N O Si N N Si O N Si Si N O Si N N Si O N Si Si N O Si N N Si O N Si Si N O Si N N Si O N Si Si N O Si N N Si O N Si Si N O Si N N Si O N Si Si N O Si N N Si O N Si Si N O Si N N Si O N Si Si N O Si N N Si O N Si Si N O Si N N Si O N Si Si N O Si N", "substrate_atoms": 144, "positions_from_the_learned_potential_A": [[-7.69, 10.65, 7.77], [-9.23, 9.83, 7.53], [-9.23, 8.7, 9.0], [-10.77, 7.64, 9.04], [-7.69, 10.87, 10.61], [-9.23, 9.79, 10.58], [-9.23, 8.7, 12.13], [-10.77, 7.62, 12.13], [-7.69, 10.88, 13.66], [-9.23, 9.79, 13.66], [-9.23, 8.7, 15.2], [-10.77, 7.61, 15.2], [-7.69, 10.88, 16.74], [-9.23, 9.79, 16.74], [-9.23, 8.7, 18.28], [-10.77, 7.61, 18.28], [-7.68, 10.88, 19.82], [-9.23, 9.8, 19.84], [-9.2, 8.7, 21.35], [-10.77, 7.65, 21.39], [-7.68, 10.87, 22.9], [-9.24, 9.84, 22.96], [-9.15, 8.53, 24.26], [-10.8, 7.77, 24.61], [-4.62, 6.3, 7.77], [-6.15, 5.48, 7.53], [-6.15, 4.35, 9.0], [-4.62, 7.64, 9.04], [-4.62, 6.52, 10.61], [-6.15, 5.43, 10.58], [-6.15, 4.35, 12.13], [-4.62, 7.62, 12.13], [-4.61, 6.53, 13.66], [-6.15, 5.44, 13.66], [-6.15, 4.35, 15.2], [-4.61, 7.61, 15.2], [-4.61, 6.53, 16.74], [-6.15, 5.44, 16.74], [-6.15, 4.35, 18.28], [-4.61, 7.61, 18.28], [-4.63, 6.49, 19.79], [-6.17, 5.41, 19.82], [-3.12, 8.64, 21.36], [-4.65, 7.55, 21.31], [-4.68, 6.38, 22.84], [-6.21, 5.33, 22.93], [-3.24, 8.48, 24.45], [-4.71, 7.54, 24.14], [-7.69, 6.3, 7.77], [-6.15, 9.83, 7.53], [-6.15, 8.7, 9.0], [-7.69, 7.64, 9.04], [-7.69, 6.52, 10.61], [-6.15, 9.79, 10.58], [-6.15, 8.7, 12.13], [-7.69, 7.62, 12.13], [-7.69, 6.53, 13.66], [-6.15, 9.79, 13.66], [-6.15, 8.7, 15.2], [-7.69, 7.61, 15.2], [-7.69, 6.53, 16.74], [-6.15, 9.79, 16.74], [-6.15, 8.7, 18.28], [-7.69, 7.61, 18.28], [-7.69, 6.51, 19.81], [-6.16, 9.79, 19.8], [-6.16, 8.67, 21.32], [-7.7, 7.59, 21.35], [-7.7, 6.48, 22.91], [-6.19, 9.81, 22.82], [-6.18, 8.56, 24.25], [-7.72, 7.59, 24.36], [-1.54, 6.3, 7.77], [-3.08, 5.48, 7.53], [-3.08, 4.35, 9.0], [-4.62, 3.29, 9.04], [-1.54, 6.52, 10.61], [-3.08, 5.43, 10.58], [-3.08, 4.35, 12.13], [-4.62, 3.27, 12.13], [-1.54, 6.53, 13.66], [-3.08, 5.44, 13.66], [-3.08, 4.35, 15.2], [-1.54, 7.61, 15.2], [-1.54, 6.53, 16.74], [-3.08, 5.44, 16.74], [-3.08, 4.35, 18.28], [-1.54, 7.61, 18.28], [-1.55, 6.51, 19.81], [-3.08, 5.42, 19.82], [-3.08, 4.31, 21.35], [-1.56, 7.57, 21.37], [-1.55, 6.47, 22.9], [-3.1, 5.36, 22.93], [-3.03, 4.14, 24.36], [-1.59, 7.5, 24.5], [-10.77, 10.65, 7.77], [-0.0, 1.13, 7.53], [-0.0, 0.0, 9.0], [1.54, 3.29, 9.04], [-10.77, 10.87, 10.61], [-0.0, 1.08, 10.58], [-0.0, 0.0, 12.13], [1.54, 3.27, 12.13], [-10.77, 10.88, 13.66], [0.0, 1.09, 13.66], [-12.3, 8.7, 15.2], [1.54, 3.26, 15.2], [-10.77, 10.88, 16.74], [0.0, 1.09, 16.74], [-9.23, 13.05, 18.28], [1.54, 3.26, 18.28], [1.56, 2.21, 19.82], [0.02, 1.13, 19.79], [0.03, 0.07, 21.29], [1.58, 3.34, 21.37], [1.6, 2.31, 22.93], [0.06, 1.28, 22.79], [-12.23, 8.76, 24.05], [1.68, 3.49, 24.5], [-1.54, 1.95, 7.77], [-0.0, 5.48, 7.53], [-0.0, 4.35, 9.0], [-1.54, 3.29, 9.04], [-1.54, 2.17, 10.61], [-0.0, 5.43, 10.58], [-0.0, 4.35, 12.13], [-1.54, 3.27, 12.13], [-1.54, 2.18, 13.66], [0.0, 5.44, 13.66], [0.0, 4.35, 15.2], [-1.54, 3.26, 15.2], [-1.54, 2.18, 16.74], [0.0, 5.44, 16.74], [0.0, 4.35, 18.28], [-1.54, 3.26, 18.28], [-1.54, 2.2, 19.81], [0.01, 5.45, 19.82], [0.01, 4.4, 21.37], [-1.52, 3.29, 21.34], [-1.53, 2.29, 22.93], [0.05, 5.48, 22.94], [0.02, 4.42, 24.52], [-1.45, 3.35, 24.41], [-8.5, 6.48, 42.87], [-9.5, 7.65, 42.43], [-9.08, 9.19, 42.34], [-7.94, 11.61, 41.8], [-9.2, 12.81, 41.52], [-8.1, 9.96, 41.24], [-6.59, 9.14, 40.93], [-7.59, 6.56, 40.33], [-10.68, 10.65, 39.87], [-9.04, 10.03, 39.79], [-7.17, 8.32, 38.34], [-8.32, 9.63, 38.26], [-7.59, 10.98, 37.71], [-9.64, 9.16, 37.22], [-10.89, 10.35, 36.89], [-9.81, 7.53, 36.65], [-8.27, 6.75, 36.33], [-6.22, 8.56, 35.84], [-9.3, 12.61, 35.28], [-10.75, 7.62, 35.2], [-5.81, 10.25, 33.76], [-10.03, 7.22, 33.67], [-9.3, 8.57, 33.12], [-8.27, 11.11, 32.63], [-9.51, 12.3, 32.3], [-8.44, 9.47, 32.06], [-6.9, 8.7, 31.73], [-7.93, 6.16, 31.24], [-11.02, 10.2, 30.7], [-9.39, 9.59, 30.59], [-7.6, 7.81, 29.23], [-8.77, 9.05, 29.06], [-8.11, 10.3, 28.24], [-10.17, 8.49, 28.14], [-11.42, 9.64, 27.81], [-7.14, 11.29, 27.38], [-8.61, 6.36, 27.16], [-6.28, 8.11, 27.01], [-9.84, 11.83, 26.17], [-8.14, 11.44, 25.87], [-0.3, 0.68, 42.87], [-1.3, 1.85, 42.43], [-0.88, 3.39, 42.34], [0.26, 5.81, 41.8], [-1.0, 7.01, 41.52], [0.1, 4.16, 41.24], [1.61, 3.34, 40.93], [-11.69, 9.46, 40.33], [-2.47, 4.85, 39.87], [-0.84, 4.23, 39.79], [1.03, 2.52, 38.34], [-0.12, 3.83, 38.26], [0.61, 5.18, 37.71], [-1.44, 3.36, 37.22], [-2.68, 4.55, 36.89], [-1.61, 1.73, 36.65], [-0.07, 0.95, 36.33], [-10.33, 11.46, 35.84], [-1.09, 6.81, 35.28], [-2.55, 1.82, 35.2], [2.39, 4.45, 33.76], [-1.82, 1.42, 33.67], [-1.09, 2.77, 33.12], [-0.07, 5.31, 32.63], [-1.31, 6.5, 32.3], [-0.23, 3.67, 32.06], [1.3, 2.9, 31.73], [-12.03, 9.06, 31.24], [-2.79, 4.4, 30.68], [-1.19, 3.72, 30.59], [0.56, 1.94, 29.18], [-0.53, 3.29, 29.05], [0.21, 4.65, 28.52], [-1.82, 2.84, 27.93], [-3.03, 4.08, 27.67], [1.0, 5.51, 27.37], [2.5, 4.64, 27.09], [-10.77, 10.66, 26.73], [-1.48, 6.42, 26.04], [-0.04, 5.46, 25.98], [-4.4, 3.58, 42.87], [-5.4, 4.75, 42.43], [-4.98, 6.29, 42.34], [-3.84, 8.71, 41.8], [-5.1, 9.91, 41.52], [-4.0, 7.06, 41.24], [-2.49, 6.24, 40.93], [-3.49, 3.66, 40.33], [-6.58, 7.75, 39.87], [-4.94, 7.13, 39.79], [-3.07, 5.42, 38.34], [-4.22, 6.73, 38.26], [-3.49, 8.08, 37.71], [-5.54, 6.26, 37.22], [-6.78, 7.45, 36.89], [-5.71, 4.63, 36.65], [-4.17, 3.85, 36.33], [-2.12, 5.66, 35.84], [-5.2, 9.71, 35.28], [-6.65, 4.72, 35.2], [-1.71, 7.35, 33.76], [-5.93, 4.32, 33.67], [-5.19, 5.67, 33.12], [-4.17, 8.21, 32.63], [-5.41, 9.4, 32.3], [-4.34, 6.57, 32.06], [-2.8, 5.8, 31.73], [-3.82, 3.26, 31.24], [-6.9, 7.3, 30.71], [-5.26, 6.69, 30.62], [-3.33, 4.98, 29.12], [-4.53, 6.28, 29.11], [-3.83, 7.59, 28.48], [-5.9, 5.77, 28.22], [-7.1, 6.98, 27.8], [-2.93, 8.55, 27.53], [-4.51, 3.3, 27.26], [-2.72, 5.23, 26.34], [-5.41, 9.25, 26.22], [-3.69, 8.96, 26.07]], "relaxed_positions_A": [[-7.69, 10.65, 7.77], [-9.23, 9.83, 7.53], [-9.23, 8.7, 9.0], [-10.77, 7.64, 9.04], [-7.69, 10.87, 10.61], [-9.23, 9.79, 10.58], [-9.23, 8.7, 12.13], [-10.77, 7.62, 12.13], [-7.69, 10.88, 13.66], [-9.23, 9.79, 13.66], [-9.23, 8.7, 15.2], [-10.77, 7.61, 15.2], [-7.69, 10.88, 16.74], [-9.23, 9.79, 16.74], [-9.23, 8.7, 18.28], [-10.77, 7.61, 18.28], [-7.67, 10.88, 19.83], [-9.22, 9.8, 19.84], [-9.19, 8.7, 21.37], [-10.76, 7.66, 21.39], [-7.67, 10.88, 22.91], [-9.24, 9.85, 22.98], [-9.15, 8.54, 24.3], [-10.82, 7.79, 24.66], [-4.62, 6.3, 7.77], [-6.15, 5.48, 7.53], [-6.15, 4.35, 9.0], [-4.62, 7.64, 9.04], [-4.62, 6.52, 10.61], [-6.15, 5.43, 10.58], [-6.15, 4.35, 12.13], [-4.62, 7.62, 12.13], [-4.61, 6.53, 13.66], [-6.15, 5.44, 13.66], [-6.15, 4.35, 15.2], [-4.61, 7.61, 15.2], [-4.61, 6.53, 16.74], [-6.15, 5.44, 16.74], [-6.15, 4.35, 18.28], [-4.61, 7.61, 18.28], [-4.64, 6.5, 19.8], [-6.17, 5.41, 19.83], [-3.13, 8.63, 21.38], [-4.65, 7.54, 21.31], [-4.7, 6.4, 22.86], [-6.21, 5.31, 22.94], [-3.26, 8.47, 24.47], [-4.71, 7.47, 24.23], [-7.69, 6.3, 7.77], [-6.15, 9.83, 7.53], [-6.15, 8.7, 9.0], [-7.69, 7.64, 9.04], [-7.69, 6.52, 10.61], [-6.15, 9.79, 10.58], [-6.15, 8.7, 12.13], [-7.69, 7.62, 12.13], [-7.69, 6.53, 13.66], [-6.15, 9.79, 13.66], [-6.15, 8.7, 15.2], [-7.69, 7.61, 15.2], [-7.69, 6.53, 16.74], [-6.15, 9.79, 16.74], [-6.15, 8.7, 18.28], [-7.69, 7.61, 18.28], [-7.69, 6.51, 19.82], [-6.16, 9.79, 19.81], [-6.16, 8.67, 21.33], [-7.69, 7.59, 21.36], [-7.7, 6.46, 22.94], [-6.18, 9.8, 22.84], [-6.16, 8.55, 24.26], [-7.72, 7.61, 24.35], [-1.54, 6.3, 7.77], [-3.08, 5.48, 7.53], [-3.08, 4.35, 9.0], [-4.62, 3.29, 9.04], [-1.54, 6.52, 10.61], [-3.08, 5.43, 10.58], [-3.08, 4.35, 12.13], [-4.62, 3.27, 12.13], [-1.54, 6.53, 13.66], [-3.08, 5.44, 13.66], [-3.08, 4.35, 15.2], [-1.54, 7.61, 15.2], [-1.54, 6.53, 16.74], [-3.08, 5.44, 16.74], [-3.08, 4.35, 18.28], [-1.54, 7.61, 18.28], [-1.55, 6.51, 19.82], [-3.09, 5.42, 19.82], [-3.09, 4.31, 21.34], [-1.56, 7.57, 21.37], [-1.58, 6.46, 22.91], [-3.12, 5.36, 22.92], [-3.07, 4.12, 24.31], [-1.61, 7.48, 24.52], [-10.77, 10.65, 7.77], [-0.0, 1.13, 7.53], [-0.0, 0.0, 9.0], [1.54, 3.29, 9.04], [-10.77, 10.87, 10.61], [-0.0, 1.08, 10.58], [-0.0, 0.0, 12.13], [1.54, 3.27, 12.13], [-10.77, 10.88, 13.66], [0.0, 1.09, 13.66], [-12.3, 8.7, 15.2], [1.54, 3.26, 15.2], [-10.77, 10.88, 16.74], [0.0, 1.09, 16.74], [-9.23, 13.05, 18.28], [1.54, 3.26, 18.28], [1.56, 2.21, 19.83], [0.02, 1.12, 19.8], [0.03, 0.06, 21.31], [1.58, 3.34, 21.38], [1.6, 2.31, 22.95], [0.06, 1.27, 22.81], [-12.26, 8.8, 24.12], [1.66, 3.48, 24.52], [-1.54, 1.95, 7.77], [-0.0, 5.48, 7.53], [-0.0, 4.35, 9.0], [-1.54, 3.29, 9.04], [-1.54, 2.17, 10.61], [-0.0, 5.43, 10.58], [-0.0, 4.35, 12.13], [-1.54, 3.27, 12.13], [-1.54, 2.18, 13.66], [0.0, 5.44, 13.66], [0.0, 4.35, 15.2], [-1.54, 3.26, 15.2], [-1.54, 2.18, 16.74], [0.0, 5.44, 16.74], [0.0, 4.35, 18.28], [-1.54, 3.26, 18.28], [-1.54, 2.2, 19.82], [0.01, 5.45, 19.82], [0.0, 4.4, 21.39], [-1.52, 3.28, 21.34], [-1.54, 2.28, 22.94], [0.04, 5.48, 22.95], [-0.0, 4.43, 24.55], [-1.47, 3.34, 24.44], [-8.5, 6.47, 42.91], [-9.51, 7.64, 42.48], [-9.08, 9.18, 42.38], [-7.94, 11.61, 41.85], [-9.2, 12.8, 41.57], [-8.1, 9.96, 41.29], [-6.59, 9.14, 40.98], [-7.59, 6.55, 40.38], [-10.68, 10.65, 39.91], [-9.04, 10.02, 39.83], [-7.18, 8.32, 38.39], [-8.32, 9.63, 38.31], [-7.6, 10.98, 37.76], [-9.65, 9.16, 37.27], [-10.89, 10.35, 36.94], [-9.81, 7.53, 36.7], [-8.28, 6.75, 36.37], [-6.23, 8.56, 35.88], [-9.3, 12.6, 35.33], [-10.76, 7.61, 35.24], [-5.81, 10.25, 33.81], [-10.03, 7.22, 33.72], [-9.3, 8.57, 33.17], [-8.27, 11.1, 32.68], [-9.51, 12.29, 32.35], [-8.44, 9.47, 32.11], [-6.9, 8.69, 31.78], [-7.93, 6.15, 31.29], [-11.02, 10.2, 30.74], [-9.39, 9.58, 30.63], [-7.6, 7.8, 29.28], [-8.77, 9.04, 29.1], [-8.13, 10.31, 28.28], [-10.17, 8.48, 28.18], [-11.42, 9.62, 27.84], [-7.14, 11.27, 27.41], [-8.61, 6.34, 27.21], [-6.3, 8.11, 27.05], [-9.86, 11.81, 26.19], [-8.14, 11.41, 25.91], [-0.3, 0.67, 42.91], [-1.3, 1.84, 42.48], [-0.88, 3.38, 42.38], [0.26, 5.81, 41.85], [-1.0, 7.0, 41.57], [0.1, 4.16, 41.29], [1.61, 3.34, 40.98], [-11.69, 9.45, 40.38], [-2.48, 4.85, 39.91], [-0.84, 4.22, 39.83], [1.03, 2.52, 38.39], [-0.12, 3.83, 38.31], [0.61, 5.18, 37.76], [-1.44, 3.36, 37.27], [-2.69, 4.55, 36.94], [-1.61, 1.73, 36.7], [-0.07, 0.95, 36.37], [-10.33, 11.46, 35.88], [-1.1, 6.8, 35.33], [-2.55, 1.81, 35.24], [2.39, 4.45, 33.81], [-1.83, 1.42, 33.72], [-1.09, 2.77, 33.17], [-0.07, 5.3, 32.68], [-1.31, 6.49, 32.35], [-0.24, 3.67, 32.11], [1.3, 2.89, 31.78], [-12.03, 9.05, 31.29], [-2.79, 4.39, 30.73], [-1.19, 3.72, 30.64], [0.57, 1.93, 29.21], [-0.53, 3.28, 29.09], [0.21, 4.65, 28.56], [-1.82, 2.84, 27.97], [-3.02, 4.11, 27.71], [0.99, 5.51, 27.4], [2.5, 4.62, 27.12], [-10.79, 10.64, 26.75], [-1.47, 6.43, 26.09], [-0.03, 5.47, 26.01], [-4.4, 3.57, 42.91], [-5.4, 4.74, 42.48], [-4.98, 6.28, 42.38], [-3.84, 8.71, 41.85], [-5.1, 9.9, 41.57], [-4.0, 7.06, 41.29], [-2.49, 6.24, 40.98], [-3.49, 3.65, 40.38], [-6.58, 7.75, 39.91], [-4.94, 7.12, 39.83], [-3.07, 5.42, 38.39], [-4.22, 6.73, 38.31], [-3.49, 8.08, 37.76], [-5.54, 6.26, 37.27], [-6.79, 7.45, 36.94], [-5.71, 4.63, 36.7], [-4.18, 3.85, 36.37], [-2.12, 5.66, 35.88], [-5.2, 9.7, 35.33], [-6.65, 4.71, 35.24], [-1.71, 7.35, 33.81], [-5.93, 4.32, 33.72], [-5.2, 5.67, 33.17], [-4.17, 8.2, 32.68], [-5.41, 9.39, 32.35], [-4.34, 6.57, 32.11], [-2.8, 5.79, 31.78], [-3.83, 3.25, 31.29], [-6.9, 7.29, 30.75], [-5.26, 6.69, 30.67], [-3.34, 4.98, 29.18], [-4.52, 6.29, 29.15], [-3.82, 7.61, 28.52], [-5.89, 5.78, 28.26], [-7.1, 6.97, 27.84], [-2.92, 8.57, 27.56], [-4.5, 3.34, 27.29], [-2.68, 5.27, 26.48], [-5.41, 9.24, 26.25], [-3.69, 8.97, 26.11]], "largest_force_eV_per_A": 0.071}, "notes_on_the_results": {"warnings": ["Alone, the slab of SiC has states deep in its gap, as a face that isn't fully reconstructed does. Its bare levels, the dipole and the work may therefore be far from a real surface's, and so may the line-up where the crystals hardly bond."]}, "run_times": ["structure search with the learned potential PET-MAD and D3 (264 atoms): 771 s on 16 vCPUs (AMD EPYC).", "r²SCAN+rVV10 potentials and edges of a bulk crystal in our DFT code, 2 runs (2 to 10 atoms): 6 to 12 s each on 16 vCPUs (AMD EPYC, Intel Xeon).", "HSE06 band edges of a bulk crystal in our DFT code, 2 runs (2 to 10 atoms): 7 to 8 s each on 16 vCPUs (AMD EPYC, Intel Xeon).", "r²SCAN+rVV10 relaxation of a slab in our DFT code, 3 runs (120 to 264 atoms): 79 to 668 s each on 16 vCPUs (AMD EPYC).", "r²SCAN+rVV10 single point of a slab in our DFT code, 3 runs (120 to 264 atoms): 38 to 174 s each on 16 vCPUs (AMD EPYC, Intel Xeon)."]}